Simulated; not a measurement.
{"formula": "KAcPo2", "space_group": "R-3m", "property": "band gap", "method": {"name": "HSE06, without phonons or spin–orbit coupling, but for the values that name the coupling", "program": "dft", "known_error": "We have no test against measurement on compounds of Po or At, and in our tests on 56 of Tl, Pb or Bi, HSE06 without spin–orbit coupling missed the measured gap by 0.5 eV on average, and was usually too wide."}, "notes": ["The change that spin–orbit coupling makes to the gap is from HSE06 made self-consistent with it.", "In our tests on 16 gaps under 4 eV, HSE06 with the coupling was 0.2 eV narrower than measured on average, and it can be 1 eV narrower in an ionic crystal.", "Coordinates of k are in the reciprocal axes of the conventional cell.", "The remaining notes are on the crystal's structure and ground state.", "Nearly all the compounds of Po from which the hull is built are copies of like elements' compounds, so a missing competing phase is likelier than usual."], "values": {"band_gap_eV": 2.2, "gap_type": "indirect", "valence_top_at": "Γ", "conduction_bottom_at": "zone-boundary point k = (0, 0.5, 1)", "least_direct_gap_eV": 2.59, "least_direct_gap_at": "Γ", "band_gap_with_spin_orbit_eV": 1.39, "least_direct_gap_with_spin_orbit_eV": 1.77}, "structure": {"cell": {"a": 4.904, "c": 24.85}, "sites": [["K", "3a", 0, 0, 0], ["Ac", "3b", 0, 0, 0.5], ["Po", "6c", 0, 0, 0.2436]], "relaxed_in": "r²SCAN+rVV10", "starting_structure": "a guess, made by putting other elements into another crystal's structure, with its cell estimated from like compounds, by learned potentials and a fit to DFT's volumes"}, "ground_state": {"method": "r²SCAN+rVV10", "program": "dft", "energy_above_hull_meV_per_atom": 0, "band_gap_eV": 1.92, "band_gap_with_spin_orbit_eV": 1.19, "magnetic_order": "none"}, "run_times": {"this_property": ["HSE06 single point with band energies, 2 runs (4 atoms): 5 s (25 k-points, bands at 1 k-point) and 19 s (64 k-points, bands at 2 k-points) on 16 vCPUs.", "HSE06+SOC single point with band energies (4 atoms, 25 k-points, bands at 1 k-point): 2.2 min on 32 vCPUs (Intel Xeon).", "Together these used 76 vCPU-minutes."]}}